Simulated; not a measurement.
{"formula": "KSr2IO6", "space_group": "P2_1/c", "property": "phonon spectrum", "method": {"name": "harmonic phonons by finite displacements in r²SCAN", "program": "Our DFT code for the forces and phonopy 4.13 for the interpolation, with our own scripts for the force constants and sums", "known_error": "In our tests of r²SCAN, 11 of 136 crystals with a measured structure had an imaginary mode, and in 7 crystals whose lowest mode was at 20i to 73i cm⁻¹, VASP's lay within 9 cm⁻¹ of it."}, "notes": ["The force constants are from frozen waves at 8 distinct wavevectors, on a superlattice that is at least 11 Å across.", "The LO–TO splitting is from Born charges and ε∞ found by perturbation theory in our DFT code with r²SCAN.", "The optical frequencies at Γ are without the shift of the longitudinal modes.", "The zone's boundary is listed only where a wave doubles the cell.", "The dispersion's lines are in the reciprocal axes of the conventional cell, and run from Γ up to the wave that doubles the primitive cell. A point with * is interpolated, which is least sure for the lowest branches, and can make a real mode imaginary. At ζ = 0 the longitudinal modes have their shift for that direction.", "A negative frequency is an imaginary one.", "Wavevectors q are in the reciprocal axes of the conventional cell.", "The values leave out spin–orbit coupling.", "The remaining notes are on the crystal's structure and ground state.", "The gap in r²SCAN is typically 20 to 30% too narrow, by our tests."], "caution": "Some of these results are doubtful; see the notes after them.", "structure": {"cell": {"a": 5.86, "b": 6.222, "c": 10.137, "beta": 124.03}, "sites": [["K", "2a", 0, 0, 0], ["Sr", "4e", 0.2243, 0.0523, 0.7418], ["I", "2d", 0.5, 0, 0.5], ["O", "4e", 0.1979, 0.1632, 0.4615], ["O", "4e", 0.2688, 0.7454, 0.9171], ["O", "4e", 0.4103, 0.0709, 0.2954]], "relaxed_in": "r²SCAN", "starting_structure": "a guess, made by putting other elements into another crystal's structure, and relaxing or resizing it with learned potentials"}, "values": {"has_imaginary_modes": true, "most_imaginary_frequency_cm-1": -63, "most_imaginary_at": "q = (1/2, 0, 0)", "highest_frequency_cm-1": 728, "optical_frequencies_at_gamma_cm-1": [69, 69, 83, 93, 95, 108, 112, 121, 122, 126, 132, 138, 148, 155, 158, 162, 165, 166, 171, 182, 189, 197, 201, 217, 222, 222, 228, 274, 287, 314, 322, 331, 348, 415, 418, 425, 428, 430, 442, 451, 455, 458, 464, 466, 474, 601, 621, 625, 626, 629, 643, 655, 662, 664, 680, 704, 706], "highest_longitudinal_frequency_at_gamma_cm-1": 728, "frequencies_at_zone_boundary_cm-1": {"q = (1/2, 0, 0)": [-63, 44, 61, 79, 79, 82, 87, 94, 103, 108, 110, 124, 138, 141, 145, 146, 152, 156, 161, 163, 165, 181, 183, 186, 196, 205, 208, 218, 228, 237, 278, 292, 312, 321, 334, 336, 420, 422, 426, 428, 438, 442, 442, 448, 470, 479, 482, 495, 611, 612, 630, 631, 632, 635, 646, 658, 706, 707, 708, 715], "q = (0, 1/2, 1/2)": [8, 8, 67, 67, 74, 74, 90, 90, 110, 110, 117, 117, 139, 139, 145, 145, 161, 161, 162, 162, 174, 174, 186, 186, 200, 200, 213, 213, 230, 230, 281, 281, 320, 320, 344, 344, 421, 421, 422, 422, 438, 438, 445, 445, 472, 472, 486, 486, 616, 616, 633, 633, 635, 635, 658, 658, 704, 704, 706, 706], "q = (1/2, 1/2, 0)": [22, 22, 69, 69, 83, 83, 92, 92, 105, 105, 106, 106, 134, 134, 141, 141, 145, 145, 160, 160, 169, 169, 194, 194, 206, 206, 218, 218, 221, 221, 290, 290, 320, 320, 339, 339, 422, 422, 426, 426, 438, 438, 446, 446, 482, 482, 483, 483, 621, 621, 628, 628, 651, 651, 670, 670, 680, 680, 708, 708], "q = (0, 0, 1/2)": [48, 48, 52, 52, 55, 55, 92, 92, 110, 110, 123, 123, 135, 135, 146, 146, 158, 158, 160, 160, 183, 183, 193, 193, 200, 200, 216, 216, 231, 231, 281, 281, 320, 320, 339, 339, 422, 422, 427, 427, 447, 447, 456, 456, 466, 466, 471, 471, 608, 608, 629, 629, 637, 637, 662, 662, 703, 703, 708, 708], "q = (1/2, 0, 1/2)": [53, 53, 74, 74, 82, 82, 88, 88, 104, 104, 109, 109, 121, 121, 140, 140, 156, 156, 164, 164, 184, 184, 188, 188, 197, 197, 212, 212, 232, 232, 287, 287, 317, 317, 334, 334, 421, 421, 429, 429, 437, 437, 446, 446, 470, 470, 496, 496, 612, 612, 629, 629, 637, 637, 656, 656, 704, 704, 710, 710], "q = (0, 1/2, 0)": [54, 54, 71, 71, 77, 77, 92, 92, 105, 105, 117, 117, 126, 126, 144, 144, 156, 156, 164, 164, 169, 169, 189, 189, 208, 208, 210, 210, 228, 228, 283, 283, 319, 319, 345, 345, 416, 416, 434, 434, 436, 436, 444, 444, 468, 468, 490, 490, 612, 612, 631, 631, 653, 653, 656, 656, 696, 696, 707, 707], "q = (1/2, 1/2, 1/2)": [60, 60, 76, 76, 88, 88, 94, 94, 104, 104, 108, 108, 111, 111, 137, 137, 145, 145, 159, 159, 168, 168, 195, 195, 201, 201, 223, 223, 225, 225, 288, 288, 319, 319, 339, 339, 422, 422, 429, 429, 437, 437, 446, 446, 471, 471, 494, 494, 627, 627, 632, 632, 652, 652, 652, 652, 686, 686, 707, 707]}, "dispersion_cm-1": {"(ζ, 0, 0)": {"ζ = 0": [0, 0, 0, 69, 69, 83, 94, 95, 107, 112, 122, 123, 126, 132, 138, 148, 155, 158, 164, 165, 171, 182, 189, 197, 201, 202, 217, 222, 222, 243, 274, 288, 314, 323, 331, 348, 417, 418, 425, 428, 442, 451, 455, 458, 461, 464, 475, 498, 601, 621, 625, 629, 639, 643, 655, 661, 680, 704, 706, 727], "ζ = 1/4*": [37, 38, 47, 61, 73, 86, 95, 99, 102, 107, 117, 118, 128, 129, 132, 145, 148, 158, 161, 165, 173, 185, 187, 194, 197, 205, 218, 220, 223, 238, 282, 286, 314, 324, 333, 339, 416, 423, 425, 428, 441, 441, 448, 452, 465, 471, 482, 497, 606, 614, 628, 633, 636, 637, 645, 668, 690, 706, 706, 722], "ζ = 1/2": [-63, 44, 61, 79, 79, 82, 87, 94, 103, 108, 110, 124, 138, 141, 145, 146, 152, 156, 161, 163, 165, 181, 183, 186, 196, 205, 208, 218, 228, 237, 278, 292, 312, 321, 334, 336, 420, 422, 426, 428, 438, 442, 442, 448, 470, 479, 482, 495, 611, 612, 630, 631, 632, 635, 646, 658, 706, 707, 708, 715]}, "(0, ζ, 0)": {"ζ = 0": [0, 0, 0, 69, 72, 83, 93, 97, 107, 112, 121, 123, 126, 132, 138, 148, 155, 160, 162, 165, 166, 182, 188, 189, 201, 203, 217, 222, 228, 240, 274, 287, 314, 322, 332, 348, 415, 418, 428, 430, 439, 442, 451, 458, 464, 466, 475, 496, 601, 621, 625, 626, 643, 655, 658, 664, 680, 704, 706, 717], "ζ = 1/4*": [34, 40, 62, 71, 73, 79, 93, 95, 105, 108, 116, 123, 126, 132, 140, 142, 149, 154, 164, 166, 171, 172, 184, 196, 202, 208, 212, 218, 227, 236, 278, 287, 315, 322, 337, 348, 415, 417, 428, 432, 437, 442, 447, 448, 466, 469, 482, 494, 605, 616, 626, 637, 642, 650, 658, 671, 677, 705, 706, 713], "ζ = 1/2": [54, 54, 71, 71, 77, 77, 92, 92, 105, 105, 117, 117, 126, 126, 144, 144, 156, 156, 164, 164, 169, 169, 189, 189, 208, 208, 210, 210, 228, 228, 283, 283, 319, 319, 345, 345, 416, 416, 434, 434, 436, 436, 444, 444, 468, 468, 490, 490, 612, 612, 631, 631, 653, 653, 656, 656, 696, 696, 707, 707]}, "(0, 0, ζ)": {"ζ = 0": [0, 0, 0, 69, 69, 83, 95, 103, 107, 112, 122, 123, 126, 138, 145, 148, 155, 158, 162, 165, 171, 176, 189, 197, 201, 209, 217, 222, 222, 232, 274, 287, 314, 323, 331, 348, 418, 425, 428, 428, 442, 451, 455, 458, 463, 464, 474, 475, 601, 621, 625, 629, 632, 655, 661, 662, 680, 704, 706, 719], "ζ = 1/4*": [27, 28, 46, 56, 68, 69, 92, 94, 99, 119, 124, 129, 129, 141, 146, 150, 152, 155, 160, 162, 170, 185, 191, 193, 204, 204, 215, 220, 226, 233, 276, 286, 316, 322, 334, 346, 419, 425, 427, 427, 444, 450, 456, 457, 464, 466, 473, 473, 603, 616, 625, 631, 634, 645, 662, 663, 691, 704, 706, 716], "ζ = 1/2": [48, 48, 52, 52, 55, 55, 92, 92, 110, 110, 123, 123, 135, 135, 146, 146, 158, 158, 160, 160, 183, 183, 193, 193, 200, 200, 216, 216, 231, 231, 281, 281, 320, 320, 339, 339, 422, 422, 427, 427, 447, 447, 456, 456, 466, 466, 471, 471, 608, 608, 629, 629, 637, 637, 662, 662, 703, 703, 708, 708]}}, "density_of_states": {"bin_width_cm-1": 40, "percent_of_modes": [1, 7, 11, 12, 9, 9, 0, 5, 5, 0, 9, 8, 3, 0, 0, 8, 5, 6, 0], "percent_imaginary": 0.4}, "mean_frequency_cm-1": null, "zero_point_energy_meV_per_atom": null, "vibrational_entropy_J_per_K_mol_atoms": null, "isochoric_heat_capacity_J_per_K_mol_atoms": null}, "ground_state": {"method": "r²SCAN", "program": "our DFT code", "energy_above_hull_meV_per_atom": 0, "magnetic_order": "none"}, "notes_on_the_results": {"notes": ["There are imaginary modes at 1 of the 8 wavevectors that were calculated. The lowest calculated mode is 63i cm⁻¹ at q = (1/2, 0, 0). It has 54% of its kinetic energy on O, 25% on K and 21% on Sr. O moves furthest. So the crystal would distort at 0 K, unless zero-point motion prevents it. Heat can make such a structure stable, which harmonic phonons can't show.", "The sums over the modes don't count as values, since they need every mode to be real. With every imaginary mode, which is 0.4% of all, taken as a real one of the same size, the sums over the zone give a mean frequency of 323 cm⁻¹, a zero-point energy of 60.0 meV per atom, and at 298 K an entropy of 23.6 and a heat capacity of 19.7 J/(K·mol of atoms). The lowest gap in the spectrum runs from 243 to 274 cm⁻¹.", "The remaining notes are on the crystal's structure and ground state.", "Learned potentials relaxed some other structures of this formula and put them higher, and DFT didn't calculate them, so one may still be lower."]}, "run_times": {"this_property": ["Our DFT code, r²SCAN single point, 37 runs (20 atoms, 32 k-points): 32 to 44 s each on 4 vCPUs (Intel Xeon), summing to 23 min.", "Our DFT code, r²SCAN single point, 108 runs (40 atoms, 16 k-points): 8 to 34 s each on 16 vCPUs, summing to 32 min.", "Our DFT code, r²SCAN DFPT permittivity and Born charges with their ground state (20 atoms, 36 k-points, further k-points of its own for the field's response): 19 s on 16 vCPUs (Intel Xeon).", "phonopy, phonon spectrum and thermal properties from given force constants (20 atoms): 6 s on 4 vCPUs (AMD EPYC).", "phonopy, phonon density of states from given force constants (20 atoms): 3 s on 4 vCPUs (AMD EPYC).", "phonopy, phonon dispersion from given force constants (20 atoms): 2 s on 4 vCPUs (AMD EPYC).", "Together these used 10 vCPU-hours."]}}